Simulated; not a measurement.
{"formula": "Fr2RbPbF6", "space_group": "Fm-3m", "property": "magnetic ground state among collinear orders", "method": {"name": "r²SCAN", "program": "dft", "known_error": "On insulators without a U in our tests, it told rightly whether a magnet has a net moment or is an antiferromagnet in 124 of 135, missed measured ordered moments by 0.4 μB on average, and gave an order to 9 of 22 that really have none."}, "notes": ["The moments are spins alone, and a site's is that within a sphere whose radius is about 0.4 of its atom's shortest bond.", "The values with spin–orbit coupling rest on a further run, with no atom moved and the spins started along c. All the others leave it out.", "Nearly all the compounds of Fr from which the hull is built are copies of like elements' compounds, so a missing competing phase is likelier than usual."], "caution": "Some of these results are doubtful; see the notes after them.", "values": {"magnetic_order": "antiferromagnetic", "kind_of_order_is_decided_in_this_method": false, "net_moment_μB_per_formula_unit": 0.0, "site_moments_μB": {"Pb": [0.17, -0.17], "F": [0.1, -0.1]}, "with_spin_orbit": {"sizes_of_spin_moments_μB": {"Pb": 0.17}}, "without_it_on_the_same_k_points": {"sizes_of_spin_moments_μB": {"Pb": 0.17}}, "list_of_orders": [{"order": "the ground state's order (spins opposed in half of the Pb–Pb pairs at 6.93 Å)", "energy_meV_per_magnetic_atom": -0.7}, {"order": "spins opposed in 2/3 of the Pb–Pb pairs at 6.93 Å", "energy_meV_per_magnetic_atom": -0.3}, {"order": "parallel spins", "energy_meV_per_magnetic_atom": 0}, {"order": "no moments", "energy_meV_per_magnetic_atom": 17.5}]}, "structure": {"cell": {"a": 9.797}, "sites": [["Fr", "8c", 0.25, 0.25, 0.25], ["Rb", "4a", 0, 0, 0], ["Pb", "4b", 0.5, 0.5, 0.5], ["F", "24e", 0.2718, 0, 0]], "relaxed_in": "r²SCAN", "starting_structure": "a guess, made by putting other elements into another crystal's structure, with its cell estimated from like compounds, by learned potentials and a fit to DFT's volumes"}, "ground_state": {"method": "r²SCAN", "program": "dft", "energy_above_hull_meV_per_atom": 30}, "notes_on_the_results": {"notes": ["By their coarse meshes of k-points, the list's energies can be several meV off.", "The magnetic order is undecided, since the lowest states are too close to rank with confidence. One of them has a net moment of 1.0 μB per formula unit, and the values are for another. Spins are parallel out to 3.16 Å, and opposed in half of the F–F pairs at 3.77 Å and in none at 4.47 Å. The spins form (111) layers 1.3 to 3.1 Å apart, three up and three down. With its spins parallel, the net moment is 1.00 μB per formula unit, which counts the spin outside the spheres too.", "This is the lowest state found from four collinear starts. The list's distances and energies, per Pb or F atom, are from rougher runs with fewer k-points, on the structure relaxed from parallel spins. With the full k-points, and relaxed only where that promised a gain, this state lies 0.7 meV per Pb or F atom below parallel spins. Relaxing this order promised next to no gain, so its structure is the one to which the parallel start relaxed. The gap depends on the order: in r²SCAN and on the same k-points, another state, with a net moment of 1.0 μB per formula unit, has a gap that is 0.35 eV narrower. In the list, the state at +17.5 is a metal.", "Where a spin is spread over several atoms, as here, the gap in r²SCAN was typically about half of HSE06's in our tests.", "By the formula's charges, its Pb has a partly filled s shell, so in the real crystal those ions may split into two valences, and have no moments. In our tests the lowest forms of BaBiO₃, SrBiO₃ and BiO₂ had two Bi sites and no moments."]}}